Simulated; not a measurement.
{"series": "Ordered monolayers: R = dodecyl; bare Ru(0001); 3.97 molecules per nm²", "what_changes": "the head", "about": "These values are gathered from the members' own records, and the series may have further members that aren't given here. A pair of members is compared in the methods that have both. The methods disagree on it if two put it in opposite orders, each by more than any stated margin, and it's otherwise too close to tell if one is within that margin. Signs are counted likewise. A percentage is null where the mean size is within the margin. Agreement between methods doesn't show that they're right.", "quantities": [{"quantity": "the energy of the equation, per molecule, in eV", "methods_and_checks": ["Plane-wave PAW DFT in VASP 6.6.1, at 0 K with no vibrations. rev-vdW-DF2 relaxed the structures, and r²SCAN+rVV10, optB88-vdW and BEEF-vdW are single points on those. These calculations missed our marks against measured monolayers, as their changes of work function are off by 69 to 87%, mostly too negative, and their energies are unchecked. A second, harder search of 55 random layers found a packing over 0.1 eV lower for 3 of them, by up to 0.3 eV (16%). It moved their changes of work function, which depend strongly on the packing, by about 0.14 eV (12%) on average, and by up to 1.6 eV."], "members": [{"member": "R–COOH → RCOO* + ½ H₂", "rev-vdW-DF2": -2.23, "r²SCAN+rVV10": -2.39, "optB88-vdW": -2.72, "BEEF-vdW": -1.81}, {"member": "R–C≡CH → RCC* + ½ H₂", "rev-vdW-DF2": -3.54, "r²SCAN+rVV10": -3.77, "optB88-vdW": -3.72, "BEEF-vdW": -2.76}, {"member": "R–NH₂ → RNH₂*", "rev-vdW-DF2": -2.07, "r²SCAN+rVV10": -2.21, "optB88-vdW": -2.46, "BEEF-vdW": -1.41}, {"member": "R–OH → RO* + ½ H₂", "rev-vdW-DF2": -1.73, "r²SCAN+rVV10": -1.83, "optB88-vdW": -2.15, "BEEF-vdW": -1.27}, {"member": "R–PO(OH)₂ → RPO₃* + H₂", "rev-vdW-DF2": -2.87, "r²SCAN+rVV10": -3.08, "optB88-vdW": -3.34, "BEEF-vdW": -2.22}, {"member": "R–PO(OH)₂ → RPO₃H* + ½ H₂", "rev-vdW-DF2": -2.97, "r²SCAN+rVV10": -3.27, "optB88-vdW": -3.45, "BEEF-vdW": -2.29}, {"member": "R–SH → RS* + ½ H₂", "rev-vdW-DF2": -3.13, "r²SCAN+rVV10": -3.3, "optB88-vdW": -3.45, "BEEF-vdW": -2.48}, {"member": "R–SO₃H → RSO₃* + ½ H₂", "rev-vdW-DF2": -2.69, "r²SCAN+rVV10": -3.03, "optB88-vdW": -3.17, "BEEF-vdW": -2.12}], "agreement": {"margin": 0.1, "all methods": {"on_each_member's_sign": {"agree": 8, "disagree": 0}, "on_each_pair's_order": {"agree": 25, "disagree": 0, "too_close_to_tell": 3}}, "r²SCAN+rVV10 against rev-vdW-DF2": {"on_each_member's_sign": {"agree": 8, "disagree": 0}, "on_each_pair's_order": {"agree": 25, "disagree": 0, "too_close_to_tell": 3}, "mean_difference": -0.206, "mean_absolute_difference_as_percent_of_the_mean_size": 7.8, "mean_absolute_difference_in_changes_between_members_as_percent_of_their_mean_size": 13.4}, "optB88-vdW against rev-vdW-DF2": {"on_each_member's_sign": {"agree": 8, "disagree": 0}, "on_each_pair's_order": {"agree": 26, "disagree": 0, "too_close_to_tell": 2}, "mean_difference": -0.404, "mean_absolute_difference_as_percent_of_the_mean_size": 15.2, "mean_absolute_difference_in_changes_between_members_as_percent_of_their_mean_size": 16.2}, "BEEF-vdW against rev-vdW-DF2": {"on_each_member's_sign": {"agree": 8, "disagree": 0}, "on_each_pair's_order": {"agree": 26, "disagree": 0, "too_close_to_tell": 2}, "mean_difference": 0.609, "mean_absolute_difference_as_percent_of_the_mean_size": 22.9, "mean_absolute_difference_in_changes_between_members_as_percent_of_their_mean_size": 19.1}}}, {"quantity": "the change of work function, in eV", "methods_and_checks": ["Plane-wave PAW DFT in VASP 6.6.1, at 0 K with no vibrations. rev-vdW-DF2 relaxed the structures, and r²SCAN+rVV10, optB88-vdW and BEEF-vdW are single points on those. These calculations missed our marks against measured monolayers, as their changes of work function are off by 69 to 87%, mostly too negative, and their energies are unchecked. A second, harder search of 55 random layers found a packing over 0.1 eV lower for 3 of them, by up to 0.3 eV (16%). It moved their changes of work function, which depend strongly on the packing, by about 0.14 eV (12%) on average, and by up to 1.6 eV."], "members": [{"member": "R–COOH → RCOO* + ½ H₂", "rev-vdW-DF2": -1.7, "r²SCAN+rVV10": -1.73, "optB88-vdW": -1.65, "BEEF-vdW": -1.53}, {"member": "R–C≡CH → RCC* + ½ H₂", "rev-vdW-DF2": -1.28, "r²SCAN+rVV10": -1.28, "optB88-vdW": -1.24, "BEEF-vdW": -1.13}, {"member": "R–NH₂ → RNH₂*", "rev-vdW-DF2": -2.68, "r²SCAN+rVV10": -2.73, "optB88-vdW": -2.67, "BEEF-vdW": -2.6}, {"member": "R–OH → RO* + ½ H₂", "rev-vdW-DF2": -2.04, "r²SCAN+rVV10": -2.02, "optB88-vdW": -2.0, "BEEF-vdW": -1.88}, {"member": "R–PO(OH)₂ → RPO₃* + H₂", "rev-vdW-DF2": -1.18, "r²SCAN+rVV10": -1.04, "optB88-vdW": -1.1, "BEEF-vdW": -0.92}, {"member": "R–PO(OH)₂ → RPO₃H* + ½ H₂", "rev-vdW-DF2": -2.59, "r²SCAN+rVV10": -2.57, "optB88-vdW": -2.54, "BEEF-vdW": -2.38}, {"member": "R–SH → RS* + ½ H₂", "rev-vdW-DF2": -1.53, "r²SCAN+rVV10": -1.52, "optB88-vdW": -1.49, "BEEF-vdW": -1.35}, {"member": "R–SO₃H → RSO₃* + ½ H₂", "rev-vdW-DF2": -2.87, "r²SCAN+rVV10": -2.87, "optB88-vdW": -2.83, "BEEF-vdW": -2.66}], "agreement": {"margin": 0.3, "all methods": {"on_each_member's_sign": {"agree": 8, "disagree": 0}, "on_each_pair's_order": {"agree": 21, "disagree": 0, "too_close_to_tell": 7}}, "r²SCAN+rVV10 against rev-vdW-DF2": {"on_each_member's_sign": {"agree": 8, "disagree": 0}, "on_each_pair's_order": {"agree": 21, "disagree": 0, "too_close_to_tell": 7}, "mean_difference": 0.0138, "mean_absolute_difference_as_percent_of_the_mean_size": 1.7, "mean_absolute_difference_in_changes_between_members_as_percent_of_their_mean_size": 7.4}, "optB88-vdW against rev-vdW-DF2": {"on_each_member's_sign": {"agree": 8, "disagree": 0}, "on_each_pair's_order": {"agree": 22, "disagree": 0, "too_close_to_tell": 6}, "mean_difference": 0.0438, "mean_absolute_difference_as_percent_of_the_mean_size": 2.2, "mean_absolute_difference_in_changes_between_members_as_percent_of_their_mean_size": 2.6}, "BEEF-vdW against rev-vdW-DF2": {"on_each_member's_sign": {"agree": 8, "disagree": 0}, "on_each_pair's_order": {"agree": 22, "disagree": 0, "too_close_to_tell": 6}, "mean_difference": 0.177, "mean_absolute_difference_as_percent_of_the_mean_size": 8.9, "mean_absolute_difference_in_changes_between_members_as_percent_of_their_mean_size": 7.7}}}]}